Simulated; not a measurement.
{"film": "amorphous In–Zn oxide (In:Zn = 2:1)", "defect": "an oxygen vacancy", "series": "Oxygen vacancies in amorphous In–Zn oxide (In:Zn = 2:1), from site to site", "method": "Plane-wave PAW DFT in our DFT code, at the one k-point (¼, ¼, ¼) and at the film's own fixed lattice. r²SCAN found the structures, with the middle of a smooth cutoff at 330 eV in the searches and then at 540 eV. HSE06, DD-PBE0 and HISS are single points at those structures, at 510 eV. DD-PBE0 has 1/ε∞ = 0.246 of exact exchange, by the film's calculated ε∞, and HISS is a double range-separated hybrid. An even number of electrons was relaxed without spin, and then tested for a lower magnetic state in r²SCAN, but in the hybrids only at saddles with a narrow gap. \"HSE06, relaxed\" is no single point, but has each structure converged again in HSE06. At each charge DFT relaxed starting structures about the site, and for a full shell that stayed there a learned potential proposed more. The lowest form at the site was taken, which needn't be the lowest in the cell. Where hops were searched, it then settled, step by step, into any lower minimum that it reaches with its electrons kept, either over less than 0.2 eV or, if that minimum is no hop away, by a way no higher than its lowest hop. Values are for the settled form unless they say otherwise. A vacancy lies at that O site of the perfect film which is left over when all O are matched to those by the least movement, so it can move while trapped electrons stay on some of the same metals. An ionised one often settles at another site, and its main level then includes that move. Annealing, which wasn't done, would let an ionised one find lower sites and the glass close up further about it, and so raise its levels. A hop moves an O or H by over 1.5 Å to another site, or changes what an H is bonded to. It keeps any trapped electrons at every minimum and saddle on its way, and in r²SCAN has a barrier back of at least 0.15 eV. Its barrier is r²SCAN's highest saddle over the start, with no zero-point energy or correction for images. Where it has several, those within 0.1 eV of that one were tested too, and some lower ones, as where its prefactor is large. Its rate adds the waiting time over any of them that lengthens the wait by a quarter or more in some method. An untested one may still be the slowest. A rate is along that one way, and counts no time in any minimum but the start. A hop's end may fall further. A single hop may be undone, so these aren't the activation energies of diffusion. Climbing-image nudged elastic bands (NEBs) ran towards the likeliest neighbouring minima. A saddle was sought at each hump, and any that converged was relaxed down both sides, until saddles, or NEBs with no hump, joined the two ends, or a few rounds had run. The lowest hops found are given, with each sort of end in turn. Rates are from harmonic transition-state theory with quantum modes and no thermal expansion, times Skodje and Truhlar's tunnelling factor for a parabolic barrier. A prefactor is one saddle's rate divided by exp(−barrier/kT), so it includes the zero-point energy, which the barrier leaves out. Every method's rate has r²SCAN's prefactor, in which any other mode within 15 cm⁻¹ of zero counts as 15. The modes are the whole cell's, at the lower cutoff. Structures and charges are r²SCAN's. In, Ga and Zn count as bonded to O within 2.65, 2.35 and 2.5 Å, and to H within 2.45, 2.2 and 2.25. A bond to O is broken or made if it passes that by 0.15 Å on both sides. Coordinates are in Å from the O, the vacant site, the H or the middle of two H.", "film's_making": "The film is modelled by 8 cubic, periodic and stoichiometric cells of 168 atoms, with no surface and no hydrogen of their own. A learned potential cooled each from a melt, at 30 K/ps from 1,900 to 700 K, at no pressure. Most compositions were cooled more slowly, but those like this one then tend to crystallise. r²SCAN relaxed the cells to zero pressure, though a cube keeps a shear stress of about 1 GPa, and aged them: it put a vacancy (neutral, and +2) or a proton at each O, or a hydride beside each metal atom, relaxed, undid that and relaxed again, and kept any form that was over 0.04 eV lower with no O–O or metal–metal bond. A wider search can still find lower ones. A sputtered or ALD film isn't made so, and its structure may differ.", "known_errors": "At 34 sites r²SCAN's search was repeated with twice the effort and another seed. Of their 50 lowest barriers, 37 stayed within 0.05 eV. The rest moved by a median of 24%, and three several-fold, mostly as the defect began in another form. At the full cutoff and with opposite finite differences, 12 hops' r²SCAN prefactors moved by 0.08 of a decade (root mean square; 20%), but the harmonic approximation itself wasn't tested. Converged again in cells eight times as large, in r²SCAN at the lower cutoff, 61 barriers moved by 0.10 eV (root mean square; 12% of their mean), and most where the defect rearranges the film widely. Nine more had saddles whose filled level lay over r²SCAN's conduction edge or within 0.3 eV of it, and at least four of those ionised. Even with their electrons kept at the defect, the nine fell by 25% on average (17% in HSE06 at those structures), and two by over 75%. At the same structures, 31 r²SCAN barriers differed in VASP by 0.05 eV (root mean square; 6%). Against the RPA at the same structures, 36 barriers of defects with H were on average 12% lower in r²SCAN, and 7 to 8% in HSE06 and DD-PBE0, while HISS's scattered by 12%. For 24 of bare vacancies, the root mean square difference was 5% in HSE06 and DD-PBE0, 10% in r²SCAN and 14% in HISS. ", "lab_check": "We found no measured barrier or rate that is known to be this defect's, so these values are unchecked. Models of films' anneals and transistors' drift that were built on like calculations have missed their tests against measurements.", "cell": {"atoms": "In48 Zn24 O96", "side_Å": 13.08, "film's_density_g/cm³": 6.48}, "site": "cell 8, site 113 (In3Zn), an O that was chosen at random, apart from its cell's others", "charges": [{"charge": "+2", "start": {"vacant_O_site_in_the_perfect_film,_which_isn't_the_chosen_one": {"its_metals_(and_how_many_O_each_has)": "Zn at 1.96 Å (4 O), In at 2.07 Å (5 O), In at 2.18 Å (5 O)", "Bader_charge_e": -1.27, "electron's_potential_energy_over_the_mean_at_O_eV": 0.45}}, "search": "24 relaxations at neighbouring places, 44 NEBs and 44 saddles", "hops": [{"hop": "the vacancy moves", "saddles_on_the_way": 2, "at_the_highest": "a rearrangement on the way", "film's_change": {"furthest_move": "O by 2.77 Å", "move_over_0.5_Å": "10 O, 5 In and 2 Zn", "bonds_broken": "10 In–O and 5 Zn–O", "bonds_made": "7 In–O and 5 Zn–O"}, "saddle": {"its_unstable_mode_moves_most": "In", "moving_O's_metals": "Zn at 2.01 Å (4 O), In at 2.10 Å (5 O), In at 2.31 Å (5 O)", "atoms_within_3.5_Å_of_the_moving_O_xyz": "O 0.00 0.00 0.00; Zn -1.40 -1.04 -0.99; In 0.21 1.56 -1.39; In -0.85 0.11 2.14; In 1.94 -1.12 1.50; O -0.37 2.09 1.89; O 0.10 -1.72 2.27; O -0.52 -2.79 -0.96; O -1.29 -0.13 -2.76; O 1.57 2.81 -0.35; O 2.39 0.77 2.33; O -3.30 -0.86 -0.32; Zn 1.42 -2.80 -1.39", "imaginary_wavenumber_cm⁻¹": 31}, "end": {"metals_about_the_emptied_site": "In4"}, "end_over_the_start_eV": {"r²SCAN": -0.09, "HSE06": -0.21, "DD-PBE0": -0.21, "HISS": -0.24, "HSE06, relaxed": -0.21}, "barrier_eV": {"r²SCAN": 0.78, "HSE06": 0.85, "DD-PBE0": 0.85, "HISS": 0.95}, "barrier's_range_across_methods": {"eV": 0.18, "percent_of_their_mean": 21}, "zero-point_change_eV": -0.03, "rates": {"100 °C": {"prefactor_THz": 70.0, "log10_of_the_rate_per_second": {"r²SCAN": 3.4, "HSE06": 2.4, "DD-PBE0": 2.4, "HISS": 1.0}, "range_in_decades": 2.4}, "250 °C": {"prefactor_THz": 67.0, "log10_of_the_rate_per_second": {"r²SCAN": 6.4, "HSE06": 5.7, "DD-PBE0": 5.7, "HISS": 4.7}, "range_in_decades": 1.7}, "400 °C": {"prefactor_THz": 66.0, "log10_of_the_rate_per_second": {"r²SCAN": 8.0, "HSE06": 7.5, "DD-PBE0": 7.5, "HISS": 6.7}, "range_in_decades": 1.3}}, "notes": ["At the saddle, relaxing in HSE06 led to another structure, with a move of 1.5 Å, so that has no value."]}, {"hop": "the vacancy moves", "saddles_on_the_way": 4, "film's_change": {"furthest_move": "O by 3.62 Å", "move_over_0.5_Å": "10 O, 5 In and 3 Zn", "bonds_broken": "9 In–O and 3 Zn–O", "bonds_made": "7 In–O and 6 Zn–O"}, "saddle": {"its_unstable_mode_moves_most": "O", "moving_O's_metals": "Zn at 1.83 Å (3 O), In at 2.19 Å (5 O)", "atoms_within_3.5_Å_of_the_moving_O_xyz": "O 0.00 0.00 0.00; Zn 0.32 -1.33 -1.21; In 0.73 -0.07 2.06; Zn -1.79 -1.45 1.02; In 1.22 1.49 -1.92; O 1.26 1.92 1.55; O 0.24 -0.20 -2.84; O -1.83 2.35 -0.22; O -1.28 -0.47 2.66; Zn -0.29 2.87 1.02; O 1.79 -1.85 1.81; O -0.83 -3.25 0.47; O 1.21 -2.95 -1.44", "imaginary_wavenumber_cm⁻¹": 170}, "end": {"metals_about_the_emptied_site": "In2Zn2"}, "end_over_the_start_eV": {"r²SCAN": 0.94, "HSE06": 0.88, "DD-PBE0": 0.89, "HISS": 0.98, "HSE06, relaxed": 0.89}, "barrier_eV": {"r²SCAN": 1.6, "HSE06": 1.66, "DD-PBE0": 1.67, "HISS": 1.9, "HSE06, relaxed": 1.66}, "barrier's_range_across_methods": {"eV": 0.3, "percent_of_their_mean": 18}, "zero-point_change_eV": -0.06, "rates": {"100 °C": {"prefactor_THz": 1600.0, "log10_of_the_rate_per_second": {"r²SCAN": -6.4, "HSE06": -7.3, "DD-PBE0": -7.3, "HISS": -10.4, "HSE06, relaxed": -7.2}, "range_in_decades": 4.1}, "250 °C": {"prefactor_THz": 1400.0, "log10_of_the_rate_per_second": {"r²SCAN": -0.2, "HSE06": -0.9, "DD-PBE0": -0.9, "HISS": -3.1, "HSE06, relaxed": -0.9}, "range_in_decades": 2.9}, "400 °C": {"prefactor_THz": 1300.0, "log10_of_the_rate_per_second": {"r²SCAN": 3.2, "HSE06": 2.7, "DD-PBE0": 2.6, "HISS": 0.9, "HSE06, relaxed": 2.7}, "range_in_decades": 2.3}}, "notes": ["Its prefactor is unusually large, as the modes are much softer at the saddle. The harmonic rate may be too high, or another of its saddles may limit it."]}, {"hop": "the vacancy moves", "saddles_on_the_way": 2, "at_the_highest": "a rearrangement on the way", "film's_change": {"furthest_move": "In by 2.53 Å", "move_over_0.5_Å": "7 In, 13 O and 2 Zn", "bonds_broken": "10 In–O and 3 Zn–O", "bonds_made": "9 In–O and 4 Zn–O"}, "saddle": {"its_unstable_mode_moves_most": "O", "moving_O's_metals": "In at 2.13 Å (6 O), In at 2.15 Å (6 O), Zn at 2.26 Å (6 O)", "atoms_within_3.5_Å_of_the_moving_O_xyz": "O 0.00 0.00 0.00; In -0.73 1.61 1.19; In 1.32 -1.32 -1.06; Zn -1.51 0.35 -1.65; Zn 1.34 1.66 -1.50; In -1.37 -2.37 0.37; O -0.37 -1.18 -2.52; O -2.30 1.70 -0.20; O -2.66 -1.18 -0.64; O 0.54 -3.01 0.07; O -0.21 1.60 -2.63; O 2.21 0.11 -2.33; O 0.89 1.55 2.70; O 0.35 3.41 0.30; O 0.96 -1.82 2.77; O -2.53 0.48 2.31", "imaginary_wavenumber_cm⁻¹": 121}, "end": {"metals_about_the_emptied_site": "In3Zn"}, "end_over_the_start_eV": {"r²SCAN": 1.45, "HSE06": 1.48, "DD-PBE0": 1.49, "HISS": 1.63, "HSE06, relaxed": 1.49}, "barrier_eV": {"r²SCAN": 1.61, "HSE06": 1.63, "DD-PBE0": 1.63, "HISS": 1.77, "HSE06, relaxed": 1.63}, "barrier's_range_across_methods": {"eV": 0.16, "percent_of_their_mean": 10}, "zero-point_change_eV": -0.03, "other_saddles_that_slow_it": [{"over_r²SCAN's_highest_eV": {"r²SCAN": -0.01, "HSE06": -0.14, "DD-PBE0": -0.13, "HISS": -0.27}, "imaginary_wavenumber_cm⁻¹": 35, "zero-point_change_eV": 0.01, "prefactor_THz": {"100 °C": 12.0, "250 °C": 14.0, "400 °C": 15.0}}], "rates": {"100 °C": {"prefactor_THz": 59.0, "log10_of_the_rate_per_second": {"r²SCAN": -8.6, "HSE06": -8.2, "DD-PBE0": -8.3, "HISS": -10.1, "HSE06, relaxed": -8.3}, "range_in_decades": 1.9}, "250 °C": {"prefactor_THz": 58.0, "log10_of_the_rate_per_second": {"r²SCAN": -2.3, "HSE06": -2.0, "DD-PBE0": -2.0, "HISS": -3.3, "HSE06, relaxed": -2.0}, "range_in_decades": 1.3}, "400 °C": {"prefactor_THz": 58.0, "log10_of_the_rate_per_second": {"r²SCAN": 1.1, "HSE06": 1.5, "DD-PBE0": 1.4, "HISS": 0.5, "HSE06, relaxed": 1.4}, "range_in_decades": 1.0}}, "notes": ["Its rates count the other saddle given too, while the barrier and the prefactor beside them are those of r²SCAN's highest alone. A height over it is from single points at both saddles, as the search left them, with spin tested only at a narrow gap. Relaxed HSE06 takes HSE06's."]}]}, {"charge": "0", "start": {"vacant_O_site_in_the_perfect_film": {"its_metals_(and_how_many_O_each_has)": "Zn at 2.04 Å (4 O), In at 2.14 Å (6 O), In at 2.17 Å (6 O), In at 2.21 Å (6 O)", "Bader_charge_e": -1.29, "electron's_potential_energy_over_the_mean_at_O_eV": 0.23}, "trapped_electrons": {"of_the_highest_filled_level": "In with 4 O has 27% (and gains 0.84 e), In with 5 O has 7% (and gains 0.17 e)", "closest_of_those_metals": "In–In at 3.24 Å, against 3.79 in the perfect film"}}, "search": "12 relaxations at neighbouring places, 10 NEBs and 12 saddles", "ionising": "It can give electrons to the conduction band. In r²SCAN the lowest such way found has its top 0.05 eV over the start. That is only an upper bound, and has no rate, since the band lies well over its true edge at this k-point.", "hops": "None with a converged saddle and its electrons trapped all the way was found within about 3.5 eV, which doesn't show that there is none."}], "note_on_the_runs": "A run of rough relaxations has up to four, with the time of all and the steps of the longest.", "run_times": ["rough r²SCAN relaxations of a search, in our DFT code, 6 runs (167 atoms): 320 to 458 s each on 4 vCPUs (AMD EPYC).", "rough r²SCAN bands, with their saddles and descents, in our DFT code, 54 runs (167 atoms): 122 to 1,754 s each on 8 vCPUs (AMD EPYC, Intel Xeon).", "rough r²SCAN relaxations of a search, in our DFT code, 6 runs (167 atoms): 194 to 424 s each on 8 vCPUs (AMD EPYC).", "r²SCAN saddle search and single point, in our DFT code, 4 runs (167 atoms): 282 to 507 s each on 8 vCPUs (AMD EPYC).", "single points in HSE06, DD-PBE0, HISS, with the search for lower states, in our DFT code, 6 runs (167 atoms): 36 to 52 s each on one H200.", "HSE06 saddle search and single point, in our DFT code, 3 runs (167 atoms): 28 to 65 s each on one H200.", "r²SCAN relaxation and single point, in our DFT code, 3 runs (167 atoms): 204 to 230 s each on 8 vCPUs (AMD EPYC).", "HSE06 relaxation and single point, in our DFT code, 2 runs (167 atoms): 19 to 20 s each on one H200.", "the whole cell's rough r²SCAN force constants, by finite differences, in our DFT code, 4 runs (167 atoms): 165 to 178 s each on one H200.", "HSE06 relaxation and single point, in our DFT code (167 atoms): 21 s on one H100.", "the whole cell's rough r²SCAN force constants, by finite differences, in our DFT code (167 atoms): 189 s on one H100.", "single points in r²SCAN, HSE06, DD-PBE0, HISS, with the search for lower states, in our DFT code, 2 runs (167 atoms): 44 to 52 s each on one H100."]}